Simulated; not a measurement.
{"reaction": "ReF6 + Al(CH3)3 → Re(CH3)F5 + Al(CH3)2F", "what": "Exchange of ligands in the gas: F on Re changes places with CH3 on the Al of Al(CH3)3.", "about": "One reaction of two uncharged molecules in the gas. The first is a precursor for atomic layer or chemical vapour deposition, a fragment of one or the product of its earlier exchanges, and the other a co-reactant, etchant, by-product or radical that it may meet. Such reactions run where doses overlap, and are only analogues of those on a surface. The reaction was listed by rule, so the same pair may react faster in another way, and its molecules may never have been made. Each is taken as a monomer, though some, such as BH3 and many of Al's, dimerise. Formulas show which atoms are joined, and no multiple bonds.", "method": {"program": "PySCF 2.15.1, in Gaussian basis sets with density fitting. Elements beyond Kr have scalar-relativistic core potentials, and lighter ones no relativity.", "search": "The learned potential OrbMol-v2 searched each molecule's shapes, conformers and spins. It sought the path from random guesses with the bonds half made, and by drawing the free molecules together, and followed each saddle down on both sides. Isomers of one complex are taken to interconvert freely.", "structures": "The lowest few forms of each molecule and the lowest path's saddles were relaxed in ωB97X-D3(BJ), in def2-TZVP with def2-SVP on C and H. So were that path's intermediates, and the reactants' complex and the deepest one where the potential binds them by over 34 kJ/mol, in one whole spin. That functional also gave the harmonic vibrations (by finite differences), the dipoles, the Mayer bond orders and the Hirshfeld charges, whose free atoms are spherical, spin-restricted Hartree–Fock ones.", "energies": "Single points on those structures in def2-TZVPD, with no counterpoise correction. ωB97M-V is the main method, and each molecule has the spin that is lowest in it. Open shells are unrestricted, and so is a singlet saddle, pair's complex or molecule with a partly filled d shell, where ωB97X-D3(BJ) finds that lower. Those states were tested for stability only in that functional, from which the others start. The d⁰ molecules of Cr, Ru and Os were tested too, unless a doubt says otherwise, but are taken as open shells only where all four functionals prefer that by 8 kJ/mol or more, since exact exchange favours it. Other singlet molecules are restricted and untested. r²SCAN has no exact exchange, and usually puts barriers too low. Spin–orbit coupling is left out, but for the levels of free O, OH and halogen atoms, which are from separate first-order PBE0 runs in our DFT code.", "CCSD(T)": "On restricted Hartree–Fock orbitals with a frozen core, in def2-TZVPP, plus MP2's change on going to def2-QZVPP. It isn't extrapolated to a complete basis. Transition metals' outer s and p shells, and the d shells of Ga to Br and In to I, are correlated in these valence bases with no counterpoise correction, which overbinds their saddles and complexes (by up to 26 kJ/mol, or 39%, in a few tests in MP2).", "thermal_terms": "Ideal gases at 1 bar, of rigid rotors with unscaled harmonic vibrations, each in one conformer. The entropy of modes under about 100 cm⁻¹ is damped by Grimme's formula. All the methods share these terms.", "rates": "Transition-state theory from the free reactants over each saddle, with Eckart's tunnelling. That is in series with their meeting, as hard spheres 5 Å across, and with the products' parting, by detailed balance with such a meeting (or for a single product, with its falling apart at kT/h). They're forward rates, in the limit of high pressure, with any complex in a steady state. An error of 10 kJ/mol changes one eightfold at 300 °C. The shared entropies' error can be tenfold too, and isn't in the spread."}, "known_errors": ["Against measurements on small molecules, ωB97M-V missed three of our five marks. Its reaction enthalpies are off by 7 kJ/mol on average (8%) in 27 cases with no transition metal, which passed, and by 20 (24%) in 14 with one, which missed. Its 16 rates of abstraction are off threefold on average, which passed. Its 12 other rates are off twentyfold, and their changes between like cases by 106%, which missed. The worst are its only two of transition metals: Ti(NMe2)4 with NH3 is ten million times too slow, for no known reason, and Fe(CO)4 with H2, which changes spin, 20,000 times too fast. Its 20 activation energies are off by 7 kJ/mol (42%), which missed. In that order CCSD(T), which lacks that Ti case, is off by 6%, 16%, elevenfold, eightfold and 21%. Four more cases have no calculated rate. Nearly all the rates are of silanes and germanes, and none is of Mo, W, Ru, Rh or Ir, nor of an exchange between centres, a silylation, an addition to an oxo or a transfer of O.", "In 47 random cases with a rate, most of them small, a separate search from other random starts gave one over ten times higher in 1 (2%), by 300,000 times, and over ten times lower in 2.", "DFT refines only the potential's lowest saddle for a stage, unless that fails. "], "molecules": {"ReF6": {"spin": "doublet", "reacting_bonds": ["Re–F 1.82 Å, order 1.07"], "charges_e": ["Re +0.92"], "dipole_D": 0.0, "symmetry_number": 24}, "Al(CH3)3": {"spin": "singlet", "reacting_bonds": ["Al–C 1.96 Å, order 1.05"], "dipole_D": 0.01, "symmetry_number": 6}, "Re(CH3)F5": {"spin": "doublet", "reacting_bonds": ["Re–C 2.08 Å, order 1.08"], "charges_e": ["Re +0.84"], "dipole_D": 2.77, "symmetry_number": 1}, "Al(CH3)2F": {"spin": "singlet", "reacting_bonds": ["Al–F 1.67 Å, order 1.06"], "charges_e": ["Al +0.65"], "dipole_D": 1.97, "symmetry_number": 2}}, "reaction_enthalpy_at_298_K_kJ_mol": {"ωB97M-V": -109.0, "PW6B95-D3(BJ)": -109.3, "PBE0-D3(BJ)": -102.6, "r²SCAN-D4": -94.8, "CCSD(T)": -123.6, "range": "28.8 kJ/mol, 27% of their mean size", "signs": "agree"}, "of_which_zero_point_kJ_mol": 6.8, "reaction_entropy_at_298_K_J_mol_K": 21.2, "ωB97M-V_reaction_free_energy_at_1_bar_kJ_mol": {"100 °C": -116.9, "200 °C": -118.9, "300 °C": -120.9, "400 °C": -122.8}, "paths": [{"whole_spin": "doublet", "tries": 128, "path": "The lowest found. A lower one may exist.", "stages": [{"saddle_between": "the reactants' complex and the products' complex, by descents in DFT", "imaginary_mode_cm-1": "110i", "enthalpy_over_the_free_reactants_at_298_K_kJ_mol": {"ωB97M-V": 20.1, "PW6B95-D3(BJ)": 9.9, "PBE0-D3(BJ)": 17.5, "r²SCAN-D4": 3.1, "range": "17.0 kJ/mol, 134% of their mean size", "signs": "agree"}, "of_which_zero_point_kJ_mol": 9.8, "entropy_at_298_K_J_mol_K": -176.3, "parting": ["Re–F 1.92 Å, order 0.72", "Al–C 1.99 Å, order 0.94"], "forming": ["Re–C 3.27 Å, order 0.17", "Al–F 2.03 Å, order 0.27"], "charge_on_the_first_reactants_atoms_e": 0.19, "spin_on_them": 0.99, "structure_Å": "Re 0.00 0.00 0.00; F -0.86 1.52 -0.54; F 0.86 0.99 1.27; F -1.74 -0.40 0.40; F -0.08 -1.27 -1.30; F 0.34 -1.28 1.26; F 1.29 0.70 -1.23; Al 3.11 -0.19 -1.37; C 4.19 1.38 -0.92; H 4.10 2.18 -1.67; H 3.91 1.81 0.06; H 5.26 1.11 -0.85; C 3.00 -0.91 -3.19; H 2.16 -1.62 -3.30; H 3.92 -1.46 -3.45; H 2.87 -0.11 -3.94; C 2.90 -1.51 0.10; H 3.92 -1.94 0.00; H 2.83 -1.14 1.13; H 2.21 -2.36 -0.04"}], "lowest_complexes_found": [{"what": "the products' complex", "enthalpy_over_the_free_reactants_at_298_K_kJ_mol": {"ωB97M-V": -212.0, "PW6B95-D3(BJ)": -210.9, "PBE0-D3(BJ)": -191.7, "r²SCAN-D4": -193.0, "range": "20.3 kJ/mol, 10% of their mean size", "signs": "agree"}, "entropy_at_298_K_J_mol_K": -184.9, "parting": ["Re–F 2.12 Å, order 0.41", "Al–C 4.20 Å, order 0.00"], "forming": ["Re–C 2.11 Å, order 1.03", "Al–F 1.84 Å, order 0.55"], "other_bonds_between_the_two": ["F–Al 1.85 Å, order 0.54"], "charge_on_the_first_reactants_atoms_e": -0.17, "spin_on_them": 1.0}, {"what": "the reactants' complex", "enthalpy_over_the_free_reactants_at_298_K_kJ_mol": {"ωB97M-V": -21.0, "PW6B95-D3(BJ)": -26.2, "PBE0-D3(BJ)": -21.6, "r²SCAN-D4": -34.9, "range": "13.9 kJ/mol, 54% of their mean size", "signs": "agree"}, "entropy_at_298_K_J_mol_K": -132.6, "parting": ["Re–F 1.88 Å, order 0.83", "Al–C 1.96 Å, order 1.04"], "forming": ["Re–C 4.01 Å, order 0.00", "Al–F 2.22 Å, order 0.14"], "charge_on_the_first_reactants_atoms_e": 0.21, "spin_on_them": 1.0}]}], "rates": {"°C": [100, 200, 300, 400], "log10_rate_constant_cm3_per_molecule_and_s": {"ωB97M-V": [-18.5, -17.7, -17.2, -16.8], "PW6B95-D3(BJ)": [-17.0, -16.6, -16.2, -16.0], "PBE0-D3(BJ)": [-18.1, -17.4, -16.9, -16.6], "r²SCAN-D4": [-16.1, -15.8, -15.6, -15.5], "range": [2.4, 1.9, 1.6, 1.3]}, "ωB97M-V_log10_chance_per_collision": [-8.9, -8.2, -7.7, -7.4], "ωB97M-V_limited_at_300_°C_by": "a saddle", "ωB97M-V_tunnelling_factor_at_the_highest_saddle": [1.0, 1.0, 1.0, 1.0]}, "doubts": ["An open 5d shell has strong spin–orbit coupling, which is left out, and can move these energies by tens of kJ/mol."], "run_times": ["search over shapes, conformers and spins, with the learned potential OrbMol-v2, 4 runs (7 to 13 atoms): 19 to 33 s each on 4 vCPUs (AMD EPYC, Intel Xeon).", "ωB97X-D3(BJ) relaxations and vibrations, and single points in four functionals, in PySCF (7 atoms): 1,198 s on 16 vCPUs (AMD EPYC).", "ωB97X-D3(BJ) relaxations and vibrations, and single points in four functionals, in PySCF, 2 runs (10 to 13 atoms): 127 to 320 s each on 4 vCPUs (AMD EPYC).", "ωB97X-D3(BJ) relaxations and vibrations, and single points in four functionals, in PySCF (10 atoms): 1,059 s on 8 vCPUs (Intel Xeon).", "search for a reaction's path, with the learned potential OrbMol-v2, 2 runs (20 atoms): 604 to 689 s each on 16 vCPUs (AMD EPYC).", "ωB97X-D3(BJ) saddle search and vibrations, and single points in four functionals, in PySCF (20 atoms): 7,345 s on 16 vCPUs (AMD EPYC).", "ωB97X-D3(BJ) relaxation of a complex, its vibrations, and single points in four functionals, in PySCF, 2 runs (20 atoms): 3,132 to 4,347 s each on 16 vCPUs (AMD EPYC).", "CCSD(T) in a triple-zeta basis, and MP2 in that and a quadruple-zeta one, in PySCF (7 atoms): 3,675 s on 16 vCPUs (AMD EPYC).", "CCSD(T) in a triple-zeta basis, and MP2 in that and a quadruple-zeta one, in PySCF, 2 runs (10 to 13 atoms): 176 to 398 s each on 8 vCPUs (AMD EPYC).", "CCSD(T) in a triple-zeta basis, and MP2 in that and a quadruple-zeta one, in PySCF (10 atoms): 4,827 s on 32 vCPUs (AMD EPYC)."]}